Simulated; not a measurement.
{"material": "Pm-3m SrTl(110) on Pna2₁ LiB₃O₅(100)", "family": "metals on semiconductors and insulators", "design": {"substrate": "LiB3O5", "film": "SrTl", "fit": 1}, "method": "One abrupt interface between two stoichiometric slabs in vacuum, at 0 K, with the film strained to the substrate. Indices are on the axes of each space group's standard setting. Each crystal was relaxed beforehand in r²SCAN+rVV10 in VASP. The learned potential PET-MAD ranked its faces and endings, and with D3 chose the arrangement, and but for magnetic metals and some other magnets set the film's thinning and inner displacements and each slab's far face, which DFT holds as they are. r²SCAN+rVV10 in our DFT code (PAW, 480 eV, dipole correction) relaxed up to 6 Å on each side of the interface, and the same atoms of each slab alone, for up to three pairs of endings. The values are those of the pair with the highest work of separation less the cost of its two cuts, which is the potential's less what the bare slabs gain in DFT. Band edges are those of the unstrained bulk crystals in HSE06, plus any spin–orbit shift from r²SCAN in VASP, lined up by the atoms' potentials in each slab's middle, and followed to the interface along any field there.", "check_against_measurements": {"summary": "The barriers were compared with published measurements on 249 pairs, whatever face was measured and with a pair's two barriers related by its measured gap, and were 0.45 eV off for electrons and 0.53 for holes (root mean square), with the largest misses on wide gaps. Their differences between two substrates under one metal beat predicting none, though for electrons only narrowly without the gaps of over 5 eV, but those between two metals on one substrate didn't: they were 0.44 eV off against 0.38, though 70% of those measured at 0.2 eV or more had the right sign. The works were compared with those of 62 pairs, mostly from liquid drops on ceramics or glass and then raised by 28% (the median by which the solid metals' calculated surface energies exceed their liquids' measured surface tensions), and were 0.76 J/m² too high on average, most of all on nitrides, SiC and diamond, and their differences were worse than predicting none (1.04 against 0.54 J/m²). The dipole is unchecked. Where two metals' barriers were calculated to differ by 0.65 eV or more, the measured difference was typically a third of that, so a ranking of metals is the calculation's, and may not hold in real contacts. The 25 electron barriers that were calculated at 0.6 eV or less, with 1.5 eV or more for holes, were 0.5 eV too low on average. About a fifth of the library was added after this comparison: most of its magnets, ordered alloys and semimetals, every crystal of over 24 atoms, and those with Pr, Nd or a noble gas. Eleven electron barriers with those metals, seven of them Cr's, were then 0.77 eV off, or 0.43 without Cr on BN, which was 2.2 eV too low. Three more were stopped unfinished.", "properties": {"electron barrier": {"bar": "missed, with an error in a change of substrate of 0.63 eV, against a bar of 0.40 and 1.31 for predicting no change", "least_change_taken_as_resolved": "0.65 eV"}, "hole barrier": {"bar": "missed, with an error in a change of substrate of 0.80 eV, against a bar of 0.40 and 1.71 for predicting no change", "least_change_taken_as_resolved": "0.8 eV"}}, "failed": {"a barrier's change between two metals on one substrate": "an error of 0.44 eV, against a bar of 0.40 and 0.38 for predicting no change", "work of separation": "an error in a change of 1.04 J/m², against a bar of 0.45 and 0.54 for predicting no change"}}, "known_limit": "Against measurements of liquid metals on crystals with a gap, this method's works of separation did worse than predicting no change. They are those of ideal, clean faces, and can be many times the measured ones, above all on diamond, SiC and nitrides.", "warnings": ["Only those faces of LiB₃O₅ that have small cells were tried, so it may have one of lower energy.", "Nothing tests how far the two crystals would react in time, or whether this interface could be grown. Other faces, endings or oxygen contents can give very different values."], "caution": "Some of these results are doubtful; see the notes after them.", "substrate": {"formula": "LiB3O5", "space_group": "Pna2_1", "lattice_lengths_A": [8.302, 7.328, 5.168], "face": "(100)", "cells_in_the_ending": 1, "outer_planes_before_relaxing": "O, B at 0.4 Å, BO at 0.7 Å, LiO₂ at 1.2 Å (the cut goes through a plane of O₂, and leaves it partly filled, with O)", "on_the_relaxed_bare_face": "each element's outermost atom lies at a depth of 0.0 Å for O, 0.5 Å for B and 1.2 Å for Li", "hse06_gap_eV": 8.42, "r2scan_rvv10_gap_without_spin_orbit_coupling_eV": 7.15, "spin_orbit_coupling_included": false, "bare_ionisation_energy_eV": 8.87, "bare_electron_affinity_eV": 0.45}, "film": {"formula": "SrTl", "space_group": "Pm-3m", "lattice_lengths_A": [4.033, 4.033, 4.033], "face": "(110)", "cells_in_the_ending": 1, "outer_planes_before_relaxing": "SrTl, SrTl at 2.9 Å", "on_the_relaxed_bare_face": "each element's outermost atom lies at a depth of 0.0 Å for Sr and 0.0 Å for Tl", "note": "The lattice lengths are the unstrained crystal's, and the bare levels the strained film's.", "bare_work_function_eV": 3.18}, "fit": "3 cells of SrTl(110) on 2 of LiB₃O₅(100), with [1-11] along [010], in 75.7 Å² and 210 atoms; the film is strained by +4.9% and +4.6% in the plane and −2.4% along its normal", "values": {"electron_barrier_eV": 2.67, "hole_barrier_eV": 5.75, "work_of_separation_J_per_m2": 0.69, "shortest_distance_across_A": 2.42, "interface_dipole_eV": 0.06}, "standard_errors": {}, "definitions": {"electron_barrier_eV": "The substrate's conduction edge less the Fermi level.", "hole_barrier_eV": "The Fermi level less the substrate's valence edge.", "work_of_separation_J_per_m2": "The energy to part the interface into two relaxed slabs, with the film still strained.", "shortest_distance_across_A": "The shortest distance between an atom of the substrate and one of the film.", "interface_dipole_eV": "How far joining raises the film's levels against the substrate's, from where a common vacuum level puts them."}, "search": ["the learned potential PET-MAD, with D3's dispersion, relaxed 32 placings of 2 pairs of endings, and has a work of separation of 0.87 J/m² for this one", "LiB₃O₅ ends, before relaxing and in one cell of its face, in O, B at 0.4 Å, BO at 0.7 Å, LiO₂ at 1.2 Å (the cut goes through a plane of O₂, and leaves it partly filled, with O)", "SrTl ends, before relaxing and in one cell of its face, in SrTl, SrTl at 2.9 Å"], "other_endings": ["in the same DFT with LiB₃O₅ ending in LiO, B at 1.1 Å, O₂ at 1.6 Å, BO at 2.3 Å (the cut goes through a plane of LiO₂, and leaves it partly filled, with LiO), which ranks 0.13 J/m² behind: electron barrier 1.20 eV, hole barrier 7.22 eV, dipole +1.48 eV and work of separation 0.62 J/m², with a bare ionisation energy of 8.92 eV for LiB₃O₅ and Sr–O nearest across (its joined cell's furthest atom, of O, moved 1.00 Å)"], "bonding": "shortest distance across 2.42 Å (Sr–O, the film's atom first); contacts within 1.17 times their covalent radii and 0.7 Å of both atoms' shortest: Sr–O 11.9 per nm² at 2.42–3.05 Å, Tl–B 2.6 per nm² at 2.55–2.60 Å, Sr–B 7.9 per nm² at 2.97–3.22 Å", "structure": {"cell_A": [[0.0, 7.328, 0.0], [-10.336, 0.0, 0.0], [0.0, 0.0, 48.0]], "symbols": "O B B O O O Li O B B O Li O O O B B O O B B O O O Li O B B O Li O O O B B O O B B O O O Li O B B O Li O O O B B O O B B O O O Li O B B O Li O O O B B O O B B O O O Li O B B O Li O O O B B O O B B O O O Li O B B O Li O O O B B O O B B O O O Li O B B O Li O O O B B O O B B O O O Li O B B O Li O O O B B O O B B O O O Li O B B O Li O O O B B O O B B O O O Li O B B O Li O O O B B O Sr Tl Sr Tl Sr Tl Sr Tl Sr Tl Sr Tl Sr Tl Sr Tl Sr Tl Sr Tl Sr Tl Sr Tl Sr Tl Sr Tl Sr Tl", "substrate_atoms": 180, "positions_from_the_learned_potential_A": [[-1.49, 0.76, 7.34], [-2.2, 7.09, 7.92], [-1.75, 2.06, 7.81], [-0.91, 3.02, 8.03], [-1.58, 5.86, 8.18], [-3.46, 7.28, 8.43], [-2.41, 4.11, 8.57], [-3.11, 2.29, 8.25], [-3.7, 1.24, 8.88], [-0.75, 6.06, 9.27], [-4.95, 5.12, 9.58], [-0.1, 3.16, 9.7], [-0.91, 7.16, 10.01], [-4.37, 1.46, 10.04], [-2.91, 4.6, 10.48], [-3.93, 5.5, 10.44], [-4.98, 0.37, 10.82], [-3.98, 6.66, 11.16], [-1.39, 2.99, 11.32], [-2.31, 4.08, 11.7], [-1.38, 1.84, 12.03], [-0.36, 0.92, 12.05], [-1.56, 5.17, 12.35], [-3.37, 3.64, 12.61], [-2.59, 6.84, 12.63], [-2.44, 1.47, 12.85], [-3.34, 2.45, 13.25], [-0.76, 4.88, 13.41], [-5.02, 5.86, 13.82], [-0.01, 0.49, 14.04], [-0.78, 3.69, 14.06], [-4.14, 2.15, 14.32], [-2.94, 6.41, 14.62], [-3.95, 5.49, 14.63], [-4.89, 3.25, 14.97], [-3.95, 4.33, 15.33], [-1.36, 0.67, 15.49], [-2.31, 6.91, 15.84], [-1.37, 1.83, 16.19], [-0.35, 2.75, 16.2], [-1.56, 5.82, 16.5], [-3.37, 0.03, 16.76], [-2.59, 4.15, 16.78], [-2.44, 2.2, 17.0], [-3.34, 1.21, 17.41], [-0.76, 6.12, 17.56], [-5.02, 5.13, 17.97], [-0.01, 3.17, 18.19], [-0.78, 7.3, 18.21], [-4.14, 1.51, 18.47], [-2.94, 4.58, 18.77], [-3.95, 5.5, 18.78], [-4.89, 0.42, 19.13], [-3.95, 6.66, 19.48], [-1.36, 2.99, 19.64], [-2.31, 4.08, 20.0], [-1.37, 1.83, 20.34], [-0.35, 0.92, 20.35], [-1.56, 5.17, 20.65], [-3.37, 3.64, 20.91], [-2.59, 6.84, 20.93], [-2.44, 1.47, 21.15], [-3.34, 2.45, 21.56], [-0.76, 4.88, 21.72], [-5.02, 5.86, 22.12], [-0.01, 0.49, 22.34], [-0.78, 3.69, 22.36], [-4.13, 2.16, 22.63], [-2.96, 6.41, 22.94], [-3.98, 5.5, 22.93], [-4.91, 3.23, 23.24], [-3.95, 4.33, 23.64], [-1.41, 0.69, 23.84], [-2.39, 6.95, 24.16], [-1.4, 1.83, 24.56], [-0.41, 2.77, 24.49], [-1.68, 5.85, 24.85], [-3.46, 0.09, 25.03], [-2.02, 4.14, 24.11], [-2.46, 2.21, 25.39], [-3.34, 1.19, 25.78], [-0.98, 6.1, 25.97], [-5.12, 5.0, 26.46], [-9.89, 3.24, 26.3], [-0.92, 0.01, 26.54], [-4.12, 1.46, 26.89], [-3.2, 4.27, 27.62], [-3.99, 5.27, 27.25], [-4.72, 0.25, 27.49], [-3.7, 6.56, 27.56], [-6.66, 0.76, 7.34], [-7.37, 7.09, 7.92], [-6.92, 2.06, 7.81], [-6.08, 3.02, 8.03], [-6.75, 5.86, 8.18], [-8.63, 7.28, 8.43], [-7.58, 4.11, 8.57], [-8.27, 2.29, 8.25], [-8.87, 1.24, 8.88], [-5.92, 6.06, 9.27], [-10.12, 5.12, 9.58], [-5.27, 3.16, 9.7], [-6.07, 7.16, 10.01], [-9.54, 1.46, 10.04], [-8.08, 4.6, 10.48], [-9.1, 5.5, 10.44], [-10.15, 0.37, 10.82], [-9.15, 6.66, 11.16], [-6.55, 2.99, 11.32], [-7.48, 4.08, 11.7], [-6.54, 1.84, 12.03], [-5.53, 0.92, 12.05], [-6.73, 5.17, 12.35], [-8.53, 3.64, 12.61], [-7.76, 6.84, 12.63], [-7.61, 1.47, 12.85], [-8.51, 2.45, 13.25], [-5.92, 4.88, 13.41], [-10.19, 5.86, 13.82], [-5.18, 0.49, 14.04], [-5.95, 3.69, 14.06], [-9.31, 2.15, 14.32], [-8.1, 6.41, 14.62], [-9.12, 5.49, 14.63], [-10.06, 3.25, 14.97], [-9.11, 4.33, 15.33], [-6.53, 0.67, 15.49], [-7.48, 6.91, 15.84], [-6.53, 1.83, 16.19], [-5.52, 2.75, 16.2], [-6.73, 5.82, 16.5], [-8.53, 0.03, 16.76], [-7.76, 4.15, 16.78], [-7.61, 2.2, 17.0], [-8.51, 1.21, 17.41], [-5.92, 6.12, 17.56], [-10.19, 5.13, 17.97], [-5.18, 3.17, 18.19], [-5.95, 7.3, 18.21], [-9.31, 1.51, 18.47], [-8.1, 4.58, 18.77], [-9.12, 5.5, 18.78], [-10.06, 0.42, 19.13], [-9.11, 6.66, 19.48], [-6.53, 2.99, 19.64], [-7.48, 4.08, 20.0], [-6.53, 1.83, 20.34], [-5.52, 0.92, 20.35], [-6.73, 5.17, 20.65], [-8.53, 3.64, 20.91], [-7.76, 6.84, 20.93], [-7.61, 1.47, 21.15], [-8.51, 2.45, 21.56], [-5.92, 4.88, 21.72], [-10.19, 5.86, 22.12], [-5.18, 0.49, 22.34], [-5.95, 3.69, 22.36], [-9.3, 2.16, 22.64], [-8.08, 6.36, 22.99], [-9.13, 5.48, 22.95], [-10.05, 3.23, 23.27], [-9.15, 4.33, 23.68], [-6.52, 0.64, 23.85], [-7.45, 6.86, 24.21], [-6.51, 1.79, 24.55], [-5.52, 2.73, 24.49], [-6.67, 5.82, 24.91], [-8.52, 7.29, 25.11], [-7.63, 4.13, 25.14], [-7.56, 2.12, 25.41], [-8.47, 1.13, 25.75], [-5.94, 6.04, 26.03], [-0.33, 5.05, 26.6], [-4.29, 3.38, 25.86], [-5.95, 7.2, 26.77], [-9.3, 1.43, 26.82], [-8.4, 4.5, 26.89], [-9.34, 5.38, 27.08], [-10.19, 0.41, 27.43], [-9.33, 6.57, 27.8], [-4.58, 3.17, 40.66], [-4.59, 6.84, 40.54], [-6.3, 5.61, 37.78], [-2.85, 4.38, 37.91], [-4.58, 3.17, 35.03], [-4.58, 6.83, 35.03], [-6.39, 5.52, 32.38], [-2.99, 4.62, 32.16], [-4.23, 2.82, 29.21], [-4.79, 6.99, 30.07], [-1.14, 5.61, 40.66], [-1.14, 1.95, 40.54], [-2.86, 0.72, 37.78], [-9.75, 6.82, 37.91], [-1.14, 5.61, 35.03], [-1.14, 1.95, 35.03], [-2.72, 0.85, 32.33], [-9.69, 6.88, 31.91], [-1.51, 5.63, 28.99], [-0.68, 1.67, 29.56], [-8.03, 0.73, 40.66], [-8.04, 4.39, 40.54], [-9.75, 3.16, 37.78], [-6.3, 1.94, 37.91], [-8.03, 0.73, 35.03], [-8.03, 4.39, 35.03], [-9.85, 3.23, 32.24], [-6.35, 1.89, 32.16], [-7.68, 0.63, 28.94], [-7.88, 4.16, 29.68]], "relaxed_positions_A": [[-1.49, 0.76, 7.34], [-2.2, 7.09, 7.92], [-1.75, 2.06, 7.81], [-0.91, 3.02, 8.03], [-1.58, 5.86, 8.18], [-3.46, 7.28, 8.43], [-2.41, 4.11, 8.57], [-3.11, 2.29, 8.25], [-3.7, 1.24, 8.88], [-0.75, 6.06, 9.27], [-4.95, 5.12, 9.58], [-0.1, 3.16, 9.7], [-0.91, 7.16, 10.01], [-4.37, 1.46, 10.04], [-2.91, 4.6, 10.48], [-3.93, 5.5, 10.44], [-4.98, 0.37, 10.82], [-3.98, 6.66, 11.16], [-1.39, 2.99, 11.32], [-2.31, 4.08, 11.7], [-1.38, 1.84, 12.03], [-0.36, 0.92, 12.05], [-1.56, 5.17, 12.35], [-3.37, 3.64, 12.61], [-2.59, 6.84, 12.63], [-2.44, 1.47, 12.85], [-3.34, 2.45, 13.25], [-0.76, 4.88, 13.41], [-5.02, 5.86, 13.82], [-0.01, 0.49, 14.04], [-0.78, 3.69, 14.06], [-4.14, 2.15, 14.32], [-2.94, 6.41, 14.62], [-3.95, 5.49, 14.63], [-4.89, 3.25, 14.97], [-3.95, 4.33, 15.33], [-1.36, 0.67, 15.49], [-2.31, 6.91, 15.84], [-1.37, 1.83, 16.19], [-0.35, 2.75, 16.2], [-1.56, 5.82, 16.5], [-3.37, 0.03, 16.76], [-2.59, 4.15, 16.78], [-2.44, 2.2, 17.0], [-3.34, 1.21, 17.41], [-0.76, 6.12, 17.56], [-5.02, 5.13, 17.97], [-0.01, 3.17, 18.19], [-0.78, 7.3, 18.21], [-4.14, 1.51, 18.47], [-2.94, 4.58, 18.77], [-3.95, 5.5, 18.78], [-4.89, 0.42, 19.13], [-3.95, 6.66, 19.48], [-1.36, 2.99, 19.64], [-2.31, 4.08, 20.0], [-1.37, 1.83, 20.34], [-0.35, 0.92, 20.35], [-1.56, 5.17, 20.65], [-3.37, 3.64, 20.91], [-2.59, 6.84, 20.93], [-2.44, 1.47, 21.15], [-3.34, 2.45, 21.56], [-0.76, 4.88, 21.72], [-5.02, 5.86, 22.12], [-0.01, 0.49, 22.34], [-0.78, 3.69, 22.36], [-4.14, 2.15, 22.61], [-2.94, 6.41, 22.9], [-3.95, 5.49, 22.93], [-4.9, 3.24, 23.26], [-3.93, 4.33, 23.62], [-1.39, 0.68, 23.79], [-2.38, 6.96, 24.13], [-1.36, 1.81, 24.54], [-0.38, 2.77, 24.49], [-1.68, 5.86, 24.84], [-3.46, 0.11, 24.97], [-2.19, 4.06, 24.63], [-2.42, 2.2, 25.37], [-3.34, 1.2, 25.74], [-0.98, 6.15, 25.96], [-5.2, 5.03, 26.41], [-9.97, 3.22, 26.79], [-0.88, 0.07, 26.47], [-4.13, 1.48, 26.84], [-3.28, 4.25, 27.53], [-4.06, 5.28, 27.19], [-4.78, 0.29, 27.51], [-3.74, 6.56, 27.52], [-6.66, 0.76, 7.34], [-7.37, 7.09, 7.92], [-6.92, 2.06, 7.81], [-6.08, 3.02, 8.03], [-6.75, 5.86, 8.18], [-8.63, 7.28, 8.43], [-7.58, 4.11, 8.57], [-8.27, 2.29, 8.25], [-8.87, 1.24, 8.88], [-5.92, 6.06, 9.27], [-10.12, 5.12, 9.58], [-5.27, 3.16, 9.7], [-6.07, 7.16, 10.01], [-9.54, 1.46, 10.04], [-8.08, 4.6, 10.48], [-9.1, 5.5, 10.44], [-10.15, 0.37, 10.82], [-9.15, 6.66, 11.16], [-6.55, 2.99, 11.32], [-7.48, 4.08, 11.7], [-6.54, 1.84, 12.03], [-5.53, 0.92, 12.05], [-6.73, 5.17, 12.35], [-8.53, 3.64, 12.61], [-7.76, 6.84, 12.63], [-7.61, 1.47, 12.85], [-8.51, 2.45, 13.25], [-5.92, 4.88, 13.41], [-10.19, 5.86, 13.82], [-5.18, 0.49, 14.04], [-5.95, 3.69, 14.06], [-9.31, 2.15, 14.32], [-8.1, 6.41, 14.62], [-9.12, 5.49, 14.63], [-10.06, 3.25, 14.97], [-9.11, 4.33, 15.33], [-6.53, 0.67, 15.49], [-7.48, 6.91, 15.84], [-6.53, 1.83, 16.19], [-5.52, 2.75, 16.2], [-6.73, 5.82, 16.5], [-8.53, 0.03, 16.76], [-7.76, 4.15, 16.78], [-7.61, 2.2, 17.0], [-8.51, 1.21, 17.41], [-5.92, 6.12, 17.56], [-10.19, 5.13, 17.97], [-5.18, 3.17, 18.19], [-5.95, 7.3, 18.21], [-9.31, 1.51, 18.47], [-8.1, 4.58, 18.77], [-9.12, 5.5, 18.78], [-10.06, 0.42, 19.13], [-9.11, 6.66, 19.48], [-6.53, 2.99, 19.64], [-7.48, 4.08, 20.0], [-6.53, 1.83, 20.34], [-5.52, 0.92, 20.35], [-6.73, 5.17, 20.65], [-8.53, 3.64, 20.91], [-7.76, 6.84, 20.93], [-7.61, 1.47, 21.15], [-8.51, 2.45, 21.56], [-5.92, 4.88, 21.72], [-10.19, 5.86, 22.12], [-5.18, 0.49, 22.34], [-5.95, 3.69, 22.36], [-9.31, 2.16, 22.63], [-8.09, 6.39, 22.94], [-9.12, 5.49, 22.94], [-10.06, 3.25, 23.28], [-9.14, 4.34, 23.66], [-6.53, 0.66, 23.8], [-7.48, 6.9, 24.17], [-6.5, 1.81, 24.53], [-5.49, 2.73, 24.48], [-6.74, 5.85, 24.87], [-8.57, 7.36, 25.03], [-7.76, 4.17, 25.23], [-7.54, 2.15, 25.39], [-8.49, 1.18, 25.72], [-5.99, 6.08, 25.98], [-0.37, 5.09, 26.63], [-4.64, 3.25, 26.16], [-5.97, 7.25, 26.68], [-9.27, 1.46, 26.81], [-8.46, 4.5, 26.94], [-9.37, 5.42, 27.12], [-10.2, 0.47, 27.45], [-9.32, 6.63, 27.78], [-4.41, 3.13, 40.69], [-4.42, 6.79, 40.57], [-6.13, 5.56, 37.8], [-2.68, 4.34, 37.94], [-4.41, 3.13, 35.05], [-4.41, 6.79, 35.05], [-6.2, 5.51, 32.43], [-2.75, 4.46, 32.25], [-3.98, 2.72, 29.27], [-4.83, 7.0, 30.04], [-0.96, 5.57, 40.69], [-0.97, 1.91, 40.57], [-2.69, 0.68, 37.8], [-9.57, 6.78, 37.94], [-0.96, 5.57, 35.05], [-0.96, 1.9, 35.05], [-2.57, 0.69, 32.34], [-9.57, 6.83, 31.86], [-1.63, 5.74, 29.0], [-0.73, 1.62, 29.55], [-7.86, 0.68, 40.69], [-7.86, 4.35, 40.57], [-9.58, 3.12, 37.8], [-6.13, 1.9, 37.94], [-7.85, 0.68, 35.05], [-7.85, 4.35, 35.05], [-9.66, 3.24, 32.09], [-6.18, 1.88, 32.15], [-7.69, 0.72, 29.02], [-7.29, 4.3, 29.56]], "largest_force_eV_per_A": 0.053}, "notes_on_the_results": {"warnings": ["LiB₃O₅'s bare levels, and so the dipole, are those of its partly filled plane, and may be far from a real surface's. So may the line-up, where the crystals hardly bond."]}, "run_times": ["structure search with the learned potential PET-MAD and D3 (210 atoms): 1,262 s on 16 vCPUs (AMD EPYC).", "r²SCAN+rVV10 potentials and edges of a bulk crystal in our DFT code (36 atoms): 8 s on 16 vCPUs (AMD EPYC).", "HSE06 band edges of a bulk crystal in our DFT code (36 atoms): 11 s on 60 vCPUs (AMD EPYC).", "r²SCAN+rVV10 relaxation of a slab in our DFT code, 5 runs (30 to 210 atoms): 32 to 2,048 s each on 16 vCPUs (AMD EPYC, Intel Xeon).", "r²SCAN+rVV10 single point of a slab in our DFT code, 5 runs (30 to 210 atoms): 43 to 426 s each on 16 vCPUs (AMD EPYC, Intel Xeon)."]}